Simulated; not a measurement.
{"material": "P6₃/m Nb₃S₄(11-20) on P6₃/mmc MnTe(10-10)", "family": "metals on semiconductors and insulators", "design": {"substrate": "MnTe", "film": "Nb3S4", "fit": 1}, "method": "One abrupt interface between two stoichiometric slabs in vacuum, at 0 K, with the film strained to the substrate. Indices are on the axes of each space group's standard setting. Each crystal was relaxed beforehand in r²SCAN+rVV10 in VASP. The learned potential PET-MAD ranked its faces and endings, and with D3 chose the arrangement, and but for magnetic metals and some other magnets set the film's thinning and inner displacements and each slab's far face, which DFT holds as they are. r²SCAN+rVV10 in our DFT code (PAW, 480 eV, dipole correction) relaxed up to 6 Å on each side of the interface, and the same atoms of each slab alone, for up to three pairs of endings. The values are those of the pair with the highest work of separation less the cost of its two cuts, which is the potential's less what the bare slabs gain in DFT. Band edges are those of the unstrained bulk crystals in HSE06, plus any spin–orbit shift from r²SCAN in VASP, lined up by the atoms' potentials in each slab's middle, and followed to the interface along any field there.", "check_against_measurements": {"summary": "The barriers were compared with published measurements on 249 pairs, whatever face was measured and with a pair's two barriers related by its measured gap, and were 0.45 eV off for electrons and 0.53 for holes (root mean square), with the largest misses on wide gaps. Their differences between two substrates under one metal beat predicting none, though for electrons only narrowly without the gaps of over 5 eV, but those between two metals on one substrate didn't: they were 0.44 eV off against 0.38, though 70% of those measured at 0.2 eV or more had the right sign. The works were compared with those of 62 pairs, mostly from liquid drops on ceramics or glass and then raised by 28% (the median by which the solid metals' calculated surface energies exceed their liquids' measured surface tensions), and were 0.76 J/m² too high on average, most of all on nitrides, SiC and diamond, and their differences were worse than predicting none (1.04 against 0.54 J/m²). The dipole is unchecked. Where two metals' barriers were calculated to differ by 0.65 eV or more, the measured difference was typically a third of that, so a ranking of metals is the calculation's, and may not hold in real contacts. The 25 electron barriers that were calculated at 0.6 eV or less, with 1.5 eV or more for holes, were 0.5 eV too low on average. About a fifth of the library was added after this comparison: most of its magnets, ordered alloys and semimetals, every crystal of over 24 atoms, and those with Pr, Nd or a noble gas. Eleven electron barriers with those metals, seven of them Cr's, were then 0.77 eV off, or 0.43 without Cr on BN, which was 2.2 eV too low. Three more were stopped unfinished.", "properties": {"electron barrier": {"bar": "missed, with an error in a change of substrate of 0.63 eV, against a bar of 0.40 and 1.31 for predicting no change", "least_change_taken_as_resolved": "0.65 eV"}, "hole barrier": {"bar": "missed, with an error in a change of substrate of 0.80 eV, against a bar of 0.40 and 1.71 for predicting no change", "least_change_taken_as_resolved": "0.8 eV"}}, "failed": {"a barrier's change between two metals on one substrate": "an error of 0.44 eV, against a bar of 0.40 and 0.38 for predicting no change", "work of separation": "an error in a change of 1.04 J/m², against a bar of 0.45 and 0.54 for predicting no change"}}, "known_limit": "Against measurements of liquid metals on crystals with a gap, this method's works of separation did worse than predicting no change. They are those of ideal, clean faces, and can be many times the measured ones, above all on diamond, SiC and nitrides.", "warnings": ["HSE06 can miss a magnet's gap by over 1 eV. It makes those of iron(III)'s and chromium(III)'s oxides too wide, and those of manganese(II)'s compounds too narrow.", "Nothing tests how far the two crystals would react in time, or whether this interface could be grown. Other faces, endings or oxygen contents can give very different values."], "caution": "Some of these results are doubtful; see the notes after them.", "substrate": {"formula": "MnTe", "space_group": "P6_3/mmc", "lattice_lengths_A": [4.113, 4.113, 6.571], "face": "(10-10)", "cells_in_the_ending": 1, "outer_planes_before_relaxing": "Te, Mn₂ at 1.2 Å, Te at 2.4 Å", "on_the_relaxed_bare_face": "each element's outermost atom lies at a depth of 0.0 Å for Te and 1.3 Å for Mn", "space_group_note": "The group is that without the spins. The cell was relaxed in a magnetic order of lower symmetry.", "hse06_gap_eV": 1.07, "r2scan_rvv10_gap_without_spin_orbit_coupling_eV": 0.75, "spin_orbit_coupling_included": true, "bare_ionisation_energy_eV": 5.25, "bare_electron_affinity_eV": 4.18}, "film": {"formula": "Nb3S4", "space_group": "P6_3/m", "lattice_lengths_A": [9.586, 9.586, 3.385], "face": "(11-20)", "cells_in_the_ending": 1, "outer_planes_before_relaxing": "S, Nb at 0.7 Å, NbS at 1.2 Å, NbS₂ at 1.9 Å (the cut goes through a plane of S₂, and leaves it partly filled, with S)", "on_the_relaxed_bare_face": "each element's outermost atom lies at a depth of 0.0 Å for S and 1.0 Å for Nb", "note": "The lattice lengths are the unstrained crystal's, and the bare levels the strained film's.", "bare_work_function_eV": 4.8}, "fit": "2 cells of Nb₃S₄(11-20) on 4 of MnTe(10-10), with [0001] along [0001], in 108.1 Å² and 196 atoms; the film is strained by −0.9% and −2.9% in the plane and +2.0% along its normal", "values": {"electron_barrier_eV": 0.67, "hole_barrier_eV": 0.39, "work_of_separation_J_per_m2": 0.63, "shortest_distance_across_A": 2.43, "interface_dipole_eV": -0.05}, "standard_errors": {}, "definitions": {"electron_barrier_eV": "The substrate's conduction edge less the Fermi level.", "hole_barrier_eV": "The Fermi level less the substrate's valence edge.", "work_of_separation_J_per_m2": "The energy to part the interface into two relaxed slabs, with the film still strained.", "shortest_distance_across_A": "The shortest distance between an atom of the substrate and one of the film.", "interface_dipole_eV": "How far joining raises the film's levels against the substrate's, from where a common vacuum level puts them."}, "search": ["the learned potential PET-MAD, with D3's dispersion, relaxed 32 placings, and has a work of separation of 0.58 J/m² for this one", "MnTe ends, before relaxing and in one cell of its face, in Te, Mn₂ at 1.2 Å, Te at 2.4 Å", "Nb₃S₄ ends, before relaxing and in one cell of its face, in S, Nb at 0.7 Å, NbS at 1.2 Å, NbS₂ at 1.9 Å (the cut goes through a plane of S₂, and leaves it partly filled, with S)", "the potential has no spin, and was given Mg in place of Mn"], "other_endings": [], "bonding": "shortest distance across 2.43 Å (S–Mn, the film's atom first); contacts within 1.17 times their covalent radii and 0.7 Å of both atoms' shortest: S–Mn 3.7 per nm² at 2.43–2.57 Å, Nb–Te 3.7 per nm² at 2.75–3.39 Å", "magnetism": ["bulk MnTe is antiferromagnetic, with 4.3 µB on Mn, which came lowest from 6 collinear starts in VASP's r²SCAN before it was relaxed, by 33 meV for each magnetic atom; longer and non-collinear orders weren't tried, and the real crystal's may differ", "in our DFT code's spheres, which differ from VASP's, its magnetic atoms nearest the interface have 4.1 to 4.4 µB on Mn, against 4.3 µB on Mn at the bare face; inside the slab they have 4.4 µB on Mn", "MnTe's cells are counted as magnetic ones, and its slab's moments needn't cancel", "MnTe's spin–orbit shifts are for one arbitrary direction of its spins", "with spins started as in the bulk, the joined cell has 1.1 µB, and its parts 0.0"], "moments_of_the_structures_atoms_bohr_magnetons": [0.0, 4.4, -4.4, -0.0, 0.0, 4.38, -4.39, 0.0, 0.0, 4.35, -4.35, 0.0, 0.0, 4.35, -4.35, 0.0, 0.0, 4.35, -4.35, -0.0, 0.0, 4.33, -4.31, 0.0, 0.0, 4.28, -4.26, 0.01, 0.0, 4.4, -4.4, -0.0, 0.0, 4.38, -4.39, -0.0, 0.0, 4.35, -4.35, 0.0, 0.0, 4.35, -4.35, 0.0, 0.0, 4.35, -4.35, 0.0, 0.0, 4.37, -4.35, 0.01, 0.01, 4.22, -4.23, -0.01, 0.0, 4.4, -4.4, -0.0, 0.0, 4.38, -4.39, -0.0, 0.0, 4.35, -4.35, 0.0, 0.0, 4.35, -4.35, 0.0, -0.0, 4.36, -4.35, 0.01, 0.0, 4.3, -4.35, 0.0, 0.02, 4.26, -4.11, -0.02, 0.0, 4.4, -4.4, -0.0, 0.0, 4.38, -4.39, 0.0, 0.0, 4.35, -4.35, 0.0, 0.0, 4.35, -4.35, 0.0, 0.0, 4.35, -4.35, 0.0, 0.0, 4.35, -4.34, -0.0, 0.01, 4.36, -4.18, 0.01, 0.0, -0.0, 0.0, 0.0, -0.0, 0.0, 0.0, 0.0, 0.0, 0.0, -0.0, 0.0, 0.0, 0.0, 0.0, 0.0, 0.0, 0.0, 0.0, -0.0, -0.0, -0.0, -0.0, 0.0, 0.0, -0.0, 0.01, 0.0, -0.0, 0.0, -0.0, 0.02, 0.0, -0.01, 0.0, -0.0, 0.01, 0.01, 0.01, 0.01, 0.36, 0.01, 0.0, 0.0, 0.0, 0.0, -0.0, 0.0, 0.0, 0.0, 0.0, 0.0, -0.0, 0.0, 0.0, 0.0, 0.0, 0.0, 0.0, -0.0, 0.0, -0.0, 0.0, -0.0, -0.0, 0.0, 0.0, -0.0, 0.01, 0.0, 0.0, 0.0, 0.0, -0.01, 0.0, -0.01, 0.0, 0.0, 0.01, -0.01, 0.03, -0.01, 0.07, -0.02], "structure": {"cell_A": [[0.0, 6.571, 0.0], [-16.451, 0.0, 0.0], [0.0, 0.0, 53.76]], "symbols": "Te Mn Mn Te Te Mn Mn Te Te Mn Mn Te Te Mn Mn Te Te Mn Mn Te Te Mn Mn Te Te Mn Mn Te Te Mn Mn Te Te Mn Mn Te Te Mn Mn Te Te Mn Mn Te Te Mn Mn Te Te Mn Mn Te Te Mn Mn Te Te Mn Mn Te Te Mn Mn Te Te Mn Mn Te Te Mn Mn Te Te Mn Mn Te Te Mn Mn Te Te Mn Mn Te Te Mn Mn Te Te Mn Mn Te Te Mn Mn Te Te Mn Mn Te Te Mn Mn Te Te Mn Mn Te Te Mn Mn Te S Nb S Nb S Nb S S Nb S Nb S Nb S S Nb S Nb S Nb S S Nb S Nb S Nb S S Nb S Nb S Nb S S Nb S Nb S Nb S S Nb S Nb S Nb S S Nb S Nb S Nb S S Nb S Nb S Nb S S Nb S Nb S Nb S S Nb S Nb S Nb S S Nb S Nb S Nb S", "substrate_atoms": 112, "positions_from_the_learned_potential_A": [[-10.27, 1.65, 6.81], [-12.33, 0.16, 8.21], [-12.33, 3.13, 8.21], [-10.28, 4.93, 9.27], [-12.34, 1.64, 10.67], [-10.28, 6.56, 11.83], [-10.28, 3.3, 11.83], [-8.23, 4.93, 13.08], [-10.28, 1.64, 14.26], [-12.34, 0.0, 15.45], [-12.34, 3.29, 15.45], [-10.28, 4.93, 16.64], [-12.34, 1.64, 17.83], [-10.28, 0.0, 19.01], [-10.28, 3.29, 19.01], [-8.23, 4.93, 20.2], [-10.28, 1.64, 21.39], [-12.34, 0.0, 22.57], [-12.34, 3.29, 22.57], [-10.28, 4.93, 23.76], [-12.34, 1.64, 24.95], [-10.27, 0.01, 26.14], [-10.28, 3.27, 26.13], [-8.26, 4.9, 27.32], [-10.36, 1.64, 28.65], [-12.46, 6.5, 29.63], [-12.52, 3.4, 29.68], [-10.5, 4.86, 30.92], [-6.16, 1.65, 6.81], [-8.22, 0.16, 8.21], [-8.22, 3.13, 8.21], [-6.17, 4.93, 9.27], [-8.23, 1.64, 10.67], [-6.17, 6.56, 11.83], [-6.17, 3.3, 11.83], [-4.11, 4.93, 13.08], [-6.17, 1.64, 14.26], [-8.23, 0.0, 15.45], [-8.23, 3.29, 15.45], [-6.17, 4.93, 16.64], [-8.23, 1.64, 17.83], [-6.17, 0.0, 19.01], [-6.17, 3.29, 19.01], [-4.11, 4.93, 20.2], [-6.17, 1.64, 21.39], [-8.23, 0.0, 22.57], [-8.23, 3.29, 22.57], [-6.17, 4.93, 23.76], [-8.23, 1.64, 24.95], [-6.14, 6.56, 26.2], [-6.16, 3.27, 26.21], [-4.01, 4.91, 27.31], [-6.13, 1.66, 28.7], [-8.34, 6.51, 29.68], [-8.31, 3.33, 29.8], [-5.98, 4.98, 30.44], [-2.05, 1.65, 6.81], [-4.11, 0.16, 8.21], [-4.11, 3.13, 8.21], [-2.05, 4.93, 9.27], [-4.11, 1.64, 10.67], [-2.06, 6.56, 11.83], [-2.06, 3.3, 11.83], [-0.0, 4.93, 13.08], [-2.06, 1.64, 14.26], [-4.11, 0.0, 15.45], [-4.11, 3.29, 15.45], [-2.06, 4.93, 16.64], [-4.11, 1.64, 17.83], [-2.06, 0.0, 19.01], [-2.06, 3.29, 19.01], [-0.0, 4.93, 20.2], [-2.06, 1.64, 21.39], [-4.11, 0.0, 22.57], [-4.11, 3.29, 22.57], [-2.06, 4.93, 23.76], [-4.11, 1.64, 24.95], [-2.04, 6.51, 26.07], [-2.01, 3.27, 26.21], [-0.05, 4.97, 27.47], [-1.92, 1.83, 29.2], [-3.86, 6.45, 29.54], [-4.08, 3.05, 30.63], [-2.21, 5.1, 31.53], [-14.39, 1.65, 6.81], [-16.45, 0.16, 8.21], [-16.44, 3.13, 8.21], [-14.39, 4.93, 9.27], [-0.0, 1.64, 10.67], [-14.4, 6.56, 11.83], [-14.4, 3.3, 11.83], [-12.34, 4.93, 13.08], [-14.39, 1.64, 14.26], [-16.45, 0.0, 15.45], [-16.45, 3.29, 15.45], [-14.39, 4.93, 16.64], [-16.45, 1.64, 17.83], [-14.39, 0.0, 19.01], [-14.39, 3.29, 19.01], [-12.34, 4.93, 20.2], [-14.39, 1.64, 21.39], [-16.45, 0.0, 22.57], [-16.45, 3.29, 22.57], [-14.39, 4.93, 23.76], [-16.45, 1.64, 24.95], [-14.45, 0.0, 26.19], [-14.46, 3.3, 26.21], [-12.37, 4.93, 27.29], [-14.53, 1.69, 28.8], [-16.39, 6.33, 29.97], [-16.34, 3.27, 30.79], [-14.22, 5.02, 31.26], [-11.34, 4.81, 46.95], [-12.9, 6.46, 45.93], [-2.01, 4.81, 45.82], [-9.87, 6.46, 45.52], [-14.6, 4.81, 46.55], [-16.29, 4.81, 44.78], [-8.09, 4.82, 45.05], [-11.66, 6.45, 43.84], [-2.07, 6.45, 44.03], [-4.88, 6.46, 43.91], [-9.87, 4.81, 43.29], [-16.23, 6.45, 43.02], [-6.34, 4.82, 42.8], [-2.63, 4.81, 42.12], [-8.22, 6.46, 42.11], [-4.49, 6.46, 41.44], [-10.83, 4.8, 40.96], [-1.18, 6.45, 40.79], [-5.93, 4.83, 40.3], [-8.49, 4.82, 40.1], [-15.97, 4.79, 40.07], [-3.1, 6.47, 39.18], [-10.57, 6.43, 39.15], [-13.13, 6.42, 38.96], [-1.44, 4.81, 38.47], [-8.23, 6.45, 38.3], [-14.56, 4.79, 37.85], [-10.88, 4.8, 37.2], [-16.42, 6.44, 37.15], [-12.71, 6.44, 36.5], [-2.57, 4.77, 35.97], [-9.36, 6.39, 35.99], [-14.11, 4.79, 35.39], [-0.21, 4.76, 35.17], [-7.63, 4.79, 35.3], [-11.21, 6.46, 34.29], [-2.22, 6.38, 34.19], [-4.67, 6.38, 33.93], [-9.5, 4.8, 33.67], [-16.36, 6.49, 33.47], [-6.39, 5.0, 33.15], [-8.11, 6.56, 32.29], [-11.34, 1.53, 46.95], [-12.9, 3.17, 45.93], [-2.01, 1.52, 45.82], [-9.87, 3.17, 45.52], [-14.6, 1.53, 46.55], [-16.29, 1.52, 44.78], [-8.09, 1.53, 45.05], [-11.66, 3.17, 43.84], [-2.07, 3.17, 44.03], [-4.88, 3.18, 43.91], [-9.87, 1.53, 43.29], [-16.23, 3.16, 43.02], [-6.34, 1.53, 42.8], [-2.63, 1.52, 42.12], [-8.22, 3.17, 42.11], [-4.49, 3.18, 41.44], [-10.83, 1.51, 40.96], [-1.18, 3.16, 40.79], [-5.93, 1.54, 40.3], [-8.49, 1.53, 40.1], [-15.97, 1.5, 40.07], [-3.1, 3.18, 39.18], [-10.57, 3.15, 39.15], [-13.13, 3.14, 38.96], [-1.44, 1.52, 38.47], [-8.23, 3.17, 38.3], [-14.56, 1.51, 37.85], [-10.86, 1.51, 37.2], [-16.41, 3.16, 37.17], [-12.7, 3.16, 36.5], [-2.63, 1.55, 35.91], [-9.35, 3.21, 35.98], [-14.12, 1.52, 35.4], [-0.28, 1.57, 35.18], [-7.64, 1.5, 35.44], [-11.21, 3.16, 34.3], [-2.31, 3.23, 34.11], [-4.68, 3.0, 33.09], [-9.47, 1.52, 33.79], [-0.02, 3.1, 33.33], [-6.43, 1.3, 33.41], [-7.97, 3.06, 32.38]], "relaxed_positions_A": [[-10.27, 1.65, 6.81], [-12.33, 0.16, 8.21], [-12.33, 3.13, 8.21], [-10.28, 4.93, 9.27], [-12.34, 1.64, 10.67], [-10.28, 6.56, 11.83], [-10.28, 3.3, 11.83], [-8.23, 4.93, 13.08], [-10.28, 1.64, 14.26], [-12.34, 0.0, 15.45], [-12.34, 3.29, 15.45], [-10.28, 4.93, 16.64], [-12.34, 1.64, 17.83], [-10.28, 0.0, 19.01], [-10.28, 3.29, 19.01], [-8.23, 4.93, 20.2], [-10.28, 1.64, 21.39], [-12.34, 0.0, 22.57], [-12.34, 3.29, 22.57], [-10.28, 4.93, 23.76], [-12.34, 1.64, 24.95], [-10.27, 0.02, 26.1], [-10.28, 3.23, 26.1], [-8.28, 4.88, 27.23], [-10.37, 1.62, 28.56], [-12.49, 6.44, 29.45], [-12.56, 3.4, 29.48], [-10.55, 4.84, 30.74], [-6.16, 1.65, 6.81], [-8.22, 0.16, 8.21], [-8.22, 3.13, 8.21], [-6.17, 4.93, 9.27], [-8.23, 1.64, 10.67], [-6.17, 6.56, 11.83], [-6.17, 3.3, 11.83], [-4.11, 4.93, 13.08], [-6.17, 1.64, 14.26], [-8.23, 0.0, 15.45], [-8.23, 3.29, 15.45], [-6.17, 4.93, 16.64], [-8.23, 1.64, 17.83], [-6.17, 0.0, 19.01], [-6.17, 3.29, 19.01], [-4.11, 4.93, 20.2], [-6.17, 1.64, 21.39], [-8.23, 0.0, 22.57], [-8.23, 3.29, 22.57], [-6.17, 4.93, 23.76], [-8.23, 1.64, 24.95], [-6.17, 6.58, 26.16], [-6.12, 3.27, 26.22], [-3.99, 4.98, 27.25], [-6.2, 1.62, 28.56], [-8.38, 6.45, 29.55], [-8.36, 3.31, 29.67], [-5.95, 4.92, 30.24], [-2.05, 1.65, 6.81], [-4.11, 0.16, 8.21], [-4.11, 3.13, 8.21], [-2.05, 4.93, 9.27], [-4.11, 1.64, 10.67], [-2.06, 6.56, 11.83], [-2.06, 3.3, 11.83], [0.0, 4.93, 13.08], [-2.06, 1.64, 14.26], [-4.11, 0.0, 15.45], [-4.11, 3.29, 15.45], [-2.06, 4.93, 16.64], [-4.11, 1.64, 17.83], [-2.06, 0.0, 19.01], [-2.06, 3.29, 19.01], [0.0, 4.93, 20.2], [-2.06, 1.64, 21.39], [-4.11, 0.0, 22.57], [-4.11, 3.29, 22.57], [-2.06, 4.93, 23.76], [-4.11, 1.64, 24.95], [-2.02, 6.54, 26.0], [-2.01, 3.28, 26.24], [-0.06, 4.99, 27.38], [-1.91, 1.87, 29.11], [-3.94, 6.6, 29.47], [-3.92, 3.12, 30.6], [-2.25, 5.24, 31.38], [-14.39, 1.65, 6.81], [-16.45, 0.16, 8.21], [-16.44, 3.13, 8.21], [-14.39, 4.93, 9.27], [-0.0, 1.64, 10.67], [-14.4, 6.56, 11.83], [-14.4, 3.3, 11.83], [-12.34, 4.93, 13.08], [-14.39, 1.64, 14.26], [-16.45, 0.0, 15.45], [-16.45, 3.29, 15.45], [-14.39, 4.93, 16.64], [-16.45, 1.64, 17.83], [-14.39, 0.0, 19.01], [-14.39, 3.29, 19.01], [-12.34, 4.93, 20.2], [-14.39, 1.64, 21.39], [-16.45, 0.0, 22.57], [-16.45, 3.29, 22.57], [-14.39, 4.93, 23.76], [-16.45, 1.64, 24.95], [-14.44, 0.02, 26.16], [-14.5, 3.29, 26.21], [-12.37, 4.9, 27.16], [-14.5, 1.64, 28.64], [-16.39, 6.35, 29.83], [-16.55, 3.42, 30.78], [-14.28, 4.96, 31.02], [-11.3, 4.81, 46.84], [-12.86, 6.46, 45.81], [-1.97, 4.81, 45.71], [-9.84, 6.46, 45.41], [-14.56, 4.81, 46.43], [-16.25, 4.8, 44.66], [-8.06, 4.81, 44.94], [-11.62, 6.45, 43.72], [-2.03, 6.45, 43.91], [-4.84, 6.46, 43.79], [-9.83, 4.81, 43.17], [-16.2, 6.45, 42.91], [-6.3, 4.81, 42.68], [-2.59, 4.81, 42.0], [-8.18, 6.45, 42.0], [-4.46, 6.46, 41.32], [-10.79, 4.79, 40.84], [-1.14, 6.44, 40.67], [-5.89, 4.83, 40.18], [-8.46, 4.81, 39.99], [-15.94, 4.79, 39.95], [-3.06, 6.46, 39.07], [-10.53, 6.43, 39.04], [-13.1, 6.42, 38.84], [-1.41, 4.81, 38.35], [-8.2, 6.45, 38.18], [-14.53, 4.78, 37.74], [-10.86, 4.79, 37.07], [-16.39, 6.44, 37.03], [-12.68, 6.44, 36.38], [-2.56, 4.76, 35.9], [-9.3, 6.36, 35.83], [-14.09, 4.78, 35.28], [-0.21, 4.78, 35.05], [-7.59, 4.76, 35.15], [-11.17, 6.43, 34.14], [-2.21, 6.38, 34.12], [-4.69, 6.31, 33.89], [-9.46, 4.78, 33.51], [-16.35, 6.5, 33.34], [-6.34, 4.95, 32.97], [-8.09, 6.54, 32.11], [-11.3, 1.52, 46.84], [-12.86, 3.17, 45.81], [-1.97, 1.52, 45.71], [-9.84, 3.17, 45.41], [-14.56, 1.52, 46.43], [-16.25, 1.52, 44.66], [-8.06, 1.53, 44.94], [-11.62, 3.17, 43.72], [-2.03, 3.16, 43.91], [-4.84, 3.17, 43.79], [-9.83, 1.52, 43.17], [-16.2, 3.16, 42.91], [-6.3, 1.53, 42.68], [-2.59, 1.52, 42.0], [-8.18, 3.17, 42.0], [-4.46, 3.17, 41.32], [-10.79, 1.51, 40.84], [-1.14, 3.16, 40.67], [-5.89, 1.54, 40.18], [-8.46, 1.53, 39.99], [-15.94, 1.5, 39.95], [-3.06, 3.18, 39.07], [-10.53, 3.15, 39.04], [-13.1, 3.13, 38.84], [-1.41, 1.52, 38.35], [-8.2, 3.16, 38.18], [-14.53, 1.5, 37.74], [-10.83, 1.5, 37.07], [-16.39, 3.16, 37.05], [-12.67, 3.14, 36.4], [-2.63, 1.53, 35.86], [-9.31, 3.19, 35.84], [-14.11, 1.52, 35.28], [-0.28, 1.57, 35.06], [-7.62, 1.5, 35.28], [-11.16, 3.15, 34.14], [-2.36, 3.21, 34.09], [-4.61, 2.89, 32.91], [-9.46, 1.5, 33.62], [-0.07, 3.14, 33.21], [-6.41, 1.23, 33.26], [-7.98, 3.02, 32.19]], "largest_force_eV_per_A": 0.044}, "notes_on_the_results": {"warnings": ["Alone, the slab of Nb₃S₄ has rearranged, moving an atom of S by 1.3 Å. Its bare levels are that slab's, and the work is measured against it."]}, "run_times": ["structure search with the learned potential PET-MAD and D3 (196 atoms): 318 s on 16 vCPUs (AMD EPYC).", "r²SCAN+rVV10 potentials and edges of a bulk crystal in our DFT code (4 atoms): 6 s on 16 vCPUs (AMD EPYC).", "HSE06 band edges of a bulk crystal in our DFT code (4 atoms): 14 s on 16 vCPUs (AMD EPYC).", "r²SCAN+rVV10 relaxation of a slab in our DFT code, 2 runs (196 atoms): 11,449 to 14,998 s each on 60 vCPUs (Intel Xeon).", "r²SCAN+rVV10 relaxation of a slab in our DFT code (196 atoms): 2,639 s on 60 vCPUs (Intel Xeon).", "r²SCAN+rVV10 single point of a slab in our DFT code (196 atoms): 11,478 s on 60 vCPUs (Intel Xeon).", "r²SCAN+rVV10 relaxation of a slab in our DFT code, 2 runs (84 to 112 atoms): 164 to 799 s each on 16 vCPUs (AMD EPYC, Intel Xeon).", "r²SCAN+rVV10 single point of a slab in our DFT code, 2 runs (84 to 112 atoms): 51 to 310 s each on 16 vCPUs (Intel Xeon)."]}